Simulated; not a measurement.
{"formula": "Ir2Ta9S6", "space_group": "P-62m", "property": "plasma frequency and Fermi velocity", "method": {"name": "r²SCAN", "program": "The DFT code and BoltzTraP2 26.3.1", "known_error": "In our tests on 28 metals, its plasma frequencies missed the measured ones by 13% in the median and were mostly too high, most of all in the magnets Fe and FeSn, at 1.7 and 2.6 times the measured."}, "notes": ["BoltzTraP2 interpolated the bands from 420 irreducible k-points. The sums over the Fermi surface are at 300 K, without spin–orbit coupling. The plasma frequency is Drude's, unscreened. All electrons are taken to have one mean free path λ, which isn't calculated. Correlations that make electrons heavier are left out."], "caution": "Some of these results are doubtful; see the notes after them.", "values": {"plasma_frequency_eV": 1.88, "rms_fermi_velocity_1e5_m_per_s": 2.59, "resistivity_times_mean_free_path_1e-16_ohm_m2": 43.2, "lowest_plasma_frequency_eV": 0.85, "highest_plasma_frequency_eV": 3.02, "resistivity_times_mean_free_path_along_best_axis_1e-16_ohm_m2": 18.2, "resistivity_times_mean_free_path_along_worst_axis_1e-16_ohm_m2": 139}, "structure": {"cell": {"a": 10.454, "c": 3.374}, "sites": [["Ir", "2c", "1/3", "2/3", 0], ["Ta", "3f", 0.4607, 0, 0], ["Ta", "6k", 0.1964, 0.7435, 0.5], ["S", "3f", 0.707, 0, 0], ["S", "3g", 0.2814, 0, 0.5]], "relaxed_in": "r²SCAN", "starting_structure": "a guess, made by putting other elements into another crystal's structure, and relaxing or resizing it with learned potentials"}, "ground_state": {"method": "r²SCAN", "program": "dft", "energy_above_hull_meV_per_atom": 77, "magnetic_order": "none"}, "notes_on_the_results": {"notes": ["The plasma frequency is 0.85 eV in the ab plane and 3.02 along c, with a root mean square of 1.88. On their own k-mesh, these sums have 0.38 states per eV and atom at the Fermi level.", "The resistivity times λ is 139 × 10⁻¹⁶ Ω m² in the ab plane and 18.2 along c, with a harmonic mean of 43.2.", "Its free electrons move almost only along one direction. Such a metal often opens a gap by a Peierls distortion, which needs a larger cell or less symmetry than the relaxation allows."]}, "run_times": {"this_property": ["r²SCAN single point with band energies, 7 runs (17 atoms, 192 k-points): from 9 s (bands at 40 k-points) to 72 s (bands at 320 k-points) on 16 vCPUs, summing to 4.5 min.", "BoltzTraP2, band interpolation and Boltzmann transport, 4 runs (17 atoms): from 3 s (10 bands, 40 irreducible k-points) to 4 s (11 bands, 420 irreducible k-points) on 4 vCPUs (Intel Xeon), summing to 13 s.", "Together these used 73 vCPU-minutes."]}}